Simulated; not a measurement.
{"material": "amorphous Si₅₆Mg₃₂Sc₁₂ oxynitride with 28% N", "family": "silicate, aluminate and oxynitride glasses", "design": {"Al": 0, "Mg": 32, "Sr": 0, "La": 0, "Y": 0, "Sc": 12, "Ta": 0, "Ti": 0, "nitrogen": 28}, "nominal_atomic_percent": {"Si": 23.13, "Mg": 13.22, "Sc": 4.96, "O": 42.26, "N": 16.43}, "method": "One small cell of this glass, which a learned potential quenched from the melt. r²SCAN in the DFT code relaxed the atoms without spin, in a cell whose volume the potential had set, and HSE06 was run on the result. A gap lies between a cell's highest filled and lowest empty levels at Γ, so tail and defect states count. The formation energy is from the elements' crystals and O₂ and N₂ molecules, with no correction. The quench is many orders of magnitude faster than any real melt's, and the glass has no hydrogen or pores, so a deposited film may be denser or lighter. This composition may crystallise, unmix or lose nitrogen when it is really melted.", "check_against_measurements": "None of these values has been checked against measurements.", "atoms_in_the_cell": {"Mg": 11, "N": 14, "O": 34, "Sc": 4, "Si": 19}, "shows_crystalline_order": false, "formation_energy_ev_per_atom": -2.422, "r2scan_gap_ev": 3.098, "hse06_gap_ev": 4.266, "relaxation": {"converged": true, "steps": 8, "energy_change_ev": -0.14, "largest_force_left_ev_per_angstrom": 0.031}, "structure_from_the_learned_potential": {"cubic_cell_side_angstrom": 10.023, "positions_angstrom": {"Mg": [[5.436, 7.557, 4.783], [4.963, 4.579, 5.791], [7.802, 4.81, 3.699], [0.464, 1.614, 6.231], [0.951, 7.046, 2.011], [4.044, 6.371, 0.004], [0.814, 4.589, 5.294], [3.133, 5.212, 3.453], [9.827, 6.945, 9.366], [2.355, 6.749, 7.539], [9.763, 3.602, 1.063]], "N": [[5.441, 7.22, 7.104], [2.348, 1.086, 5.392], [1.552, 8.956, 3.288], [7.283, 2.447, 7.857], [7.589, 6.948, 9.265], [1.743, 3.162, 0.672], [3.362, 1.333, 2.788], [3.555, 8.181, 8.953], [7.398, 5.968, 2.006], [6.722, 1.983, 0.701], [6.902, 3.611, 5.22], [2.702, 5.204, 8.979], [1.52, 0.437, 9.696], [6.269, 9.492, 8.61]], "O": [[0.004, 8.137, 5.202], [9.698, 0.507, 7.659], [8.005, 7.708, 6.734], [4.228, 9.815, 6.977], [1.312, 7.894, 0.253], [5.588, 5.304, 10.017], [8.648, 0.707, 2.25], [7.425, 5.157, 7.253], [6.816, 8.609, 1.24], [0.441, 5.471, 0.674], [8.96, 0.647, 5.198], [7.058, 8.115, 3.855], [0.314, 6.734, 7.409], [6.125, 1.071, 5.875], [4.434, 3.503, 7.43], [1.61, 6.37, 4.042], [6.321, 1.698, 3.217], [2.058, 2.64, 8.064], [3.936, 1.633, 9.63], [9.184, 7.89, 2.378], [4.048, 9.211, 4.256], [9.47, 3.384, 6.374], [2.852, 5.696, 1.554], [3.479, 9.254, 1.361], [8.459, 3.29, 2.535], [9.12, 5.725, 5.111], [9.226, 1.972, 9.764], [2.447, 4.922, 6.449], [8.884, 9.247, 9.651], [4.694, 5.845, 4.375], [4.466, 2.799, 4.716], [8.045, 4.24, 9.925], [2.062, 3.542, 4.062], [2.442, 8.255, 5.92]], "Sc": [[7.854, 0.228, 6.727], [4.894, 1.17, 1.342], [9.397, 9.561, 3.594], [5.263, 1.648, 7.864]], "Si": [[3.237, 9.731, 5.678], [7.685, 2.659, 9.499], [7.562, 7.601, 2.402], [6.037, 2.24, 4.754], [7.865, 3.641, 6.654], [3.017, 9.72, 2.92], [7.629, 1.931, 2.184], [4.894, 8.601, 7.984], [1.51, 7.88, 4.582], [2.911, 4.045, 7.755], [7.317, 8.667, 9.707], [2.299, 2.009, 9.618], [9.342, 6.96, 6.127], [9.861, 0.507, 9.261], [2.466, 8.984, 10.009], [1.976, 4.81, 0.445], [2.963, 2.191, 4.207], [7.098, 5.577, 0.391], [6.973, 6.681, 7.616]]}}, "structure_relaxed_by_dft": {"cubic_cell_side_angstrom": 10.023, "positions_angstrom": {"Mg": [[5.432, 7.561, 4.782], [4.934, 4.598, 5.787], [7.781, 4.828, 3.694], [0.471, 1.611, 6.246], [0.927, 7.05, 1.991], [4.039, 6.351, 10.013], [0.836, 4.606, 5.29], [3.148, 5.229, 3.445], [9.836, 6.826, 9.337], [2.362, 6.738, 7.523], [9.787, 3.575, 1.102]], "N": [[5.456, 7.208, 7.104], [2.359, 1.087, 5.371], [1.537, 8.926, 3.27], [7.287, 2.487, 7.88], [7.612, 6.98, 9.276], [1.771, 3.16, 0.712], [3.38, 1.318, 2.758], [3.53, 8.167, 8.929], [7.304, 5.981, 2.007], [6.743, 1.993, 0.727], [6.892, 3.634, 5.247], [2.665, 5.207, 8.976], [1.513, 0.448, 9.715], [6.242, 9.491, 8.626]], "O": [[10.019, 8.122, 5.19], [9.69, 0.535, 7.679], [8.015, 7.721, 6.71], [4.229, 9.785, 6.954], [1.267, 7.891, 0.222], [5.595, 5.32, 9.914], [8.698, 0.744, 2.281], [7.497, 5.19, 7.265], [6.774, 8.624, 1.247], [0.436, 5.447, 0.718], [8.946, 0.633, 5.211], [7.069, 8.133, 3.847], [0.313, 6.675, 7.37], [6.131, 1.089, 5.912], [4.446, 3.499, 7.449], [1.589, 6.341, 4.051], [6.366, 1.68, 3.254], [2.085, 2.629, 8.087], [3.951, 1.607, 9.644], [9.152, 7.885, 2.333], [4.037, 9.193, 4.233], [9.491, 3.388, 6.375], [2.85, 5.72, 1.55], [3.453, 9.213, 1.353], [8.468, 3.309, 2.57], [9.111, 5.715, 5.081], [9.244, 2.021, 9.79], [2.498, 4.889, 6.435], [8.829, 9.349, 9.709], [4.684, 5.863, 4.382], [4.482, 2.802, 4.694], [8.044, 4.265, 9.95], [2.08, 3.534, 4.044], [2.433, 8.243, 5.904]], "Sc": [[7.88, 0.206, 6.723], [4.929, 1.1, 1.315], [9.346, 9.524, 3.579], [5.285, 1.684, 7.85]], "Si": [[3.238, 9.716, 5.653], [7.698, 2.69, 9.52], [7.535, 7.598, 2.391], [6.052, 2.252, 4.771], [7.886, 3.662, 6.657], [2.992, 9.706, 2.902], [7.652, 1.95, 2.214], [4.892, 8.583, 7.978], [1.492, 7.858, 4.572], [2.912, 4.041, 7.769], [7.309, 8.696, 9.726], [2.31, 2.012, 9.646], [9.334, 6.941, 6.103], [9.847, 0.542, 9.287], [2.434, 8.972, 9.988], [1.979, 4.806, 0.459], [2.985, 2.189, 4.19], [7.068, 5.591, 0.387], [6.998, 6.7, 7.628]]}}, "run_times": ["a learned potential's quench at 7 K/ps in LAMMPS, 4 melts to a run, 4 runs (402 atoms): 4,451 to 5,647 s each on 4 vCPUs (AMD EPYC).", "a learned potential's quench of 6 small cells in LAMMPS (82 atoms): 231 s on 4 vCPUs (AMD EPYC).", "r²SCAN relaxation, 6 runs (78 to 82 atoms): 29 to 76 s each on 16 vCPUs (Intel Xeon).", "r²SCAN single point, 6 runs (78 to 82 atoms): 4 to 16 s each on 16 vCPUs (AMD EPYC, Intel Xeon).", "HSE06 single point, 6 runs (78 to 82 atoms): 22 to 38 s each on 16 vCPUs (Intel Xeon)."]}